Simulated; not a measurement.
{"series": "Paramagnetic pairs with an interstitial H in silicon, at the charge +1", "what_changes": "its partner (a small v is a vacancy)", "about": "These values are gathered from the members' own records, and the series may have further members that aren't given here. A pair of members is compared in the methods that have both. The methods disagree on it if two put it in opposite orders, each by more than any stated margin, and it's otherwise too close to tell if one is within that margin. Signs are counted likewise. A percentage is null where the mean size is within the margin. Agreement between methods doesn't show that they're right.", "quantities": [{"quantity": "the principal hyperfine coupling of ²⁹Si, for the shell and along the axis where it's largest in HSE06, in MHz", "methods_and_checks": ["These are calculated by DFT in VASP, in HSE06, a dielectric-dependent PBE0, r²SCAN and PBEsol, all at HSE06's static structure, with no spin–orbit coupling. Even in the hybrids, a small isotropic part can be off by tens of per cent or more for that reason, as each record's tests on radicals show. Each cell has one k-point. For the same spin density a coupling goes as 1/S. Against measured couplings, HSE06's median error in size was 7% for nuclei other than transition-metal guests' own, which passed our check, and 39% for those, which missed it: d³ and d⁵ ions were too small, and the d⁷ and d⁸ ions of Co, Ni and Cu too large."], "members": [{"member": "Ag_Si, S = 1/2", "HSE06": -190.0, "DD-PBE0": -159.0, "r²SCAN": -185.0, "PBEsol": -131.0}, {"member": "Au_Si, S = 1/2", "note": "In PBEsol this coupling differs between the one k-point and a mesh by 12% of the larger.", "HSE06": -111.0, "DD-PBE0": -94.2, "r²SCAN": -113.0, "PBEsol": -78.4}, {"member": "Fe_i, S = 1", "note": "In PBEsol this coupling differs between the one k-point and a mesh by 61% of the larger.", "HSE06": 44.1, "DD-PBE0": 20.6, "r²SCAN": 18.2, "PBEsol": 5.41}], "agreement": {"margin": 1.0, "all methods": {"on_each_member's_sign": {"agree": 3, "disagree": 0}, "on_each_pair's_order": {"agree": 3, "disagree": 0}}, "DD-PBE0 against HSE06": {"on_each_member's_sign": {"agree": 3, "disagree": 0}, "on_each_pair's_order": {"agree": 3, "disagree": 0}, "mean_difference": 8.1, "mean_absolute_difference_as_percent_of_the_mean_size": 20.7, "mean_absolute_difference_in_changes_between_members_as_percent_of_their_mean_size": 23.3}, "r²SCAN against HSE06": {"on_each_member's_sign": {"agree": 3, "disagree": 0}, "on_each_pair's_order": {"agree": 3, "disagree": 0}, "mean_difference": -7.63, "mean_absolute_difference_as_percent_of_the_mean_size": 9.5, "mean_absolute_difference_in_changes_between_members_as_percent_of_their_mean_size": 13.2}, "PBEsol against HSE06": {"on_each_member's_sign": {"agree": 3, "disagree": 0}, "on_each_pair's_order": {"agree": 3, "disagree": 0}, "mean_difference": 17.6, "mean_absolute_difference_as_percent_of_the_mean_size": 37.8, "mean_absolute_difference_in_changes_between_members_as_percent_of_their_mean_size": 41.7}}}]}